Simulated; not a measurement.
{"material": "Pnma NiSi(001) on Fm-3m PbTe(100)", "family": "metals on semiconductors and insulators", "design": {"substrate": "PbTe", "film": "NiSi", "fit": 1}, "method": "One abrupt interface between two stoichiometric slabs in vacuum, at 0 K, with the film strained to the substrate. Indices are on the axes of each space group's standard setting. Each crystal was relaxed beforehand in r²SCAN+rVV10 in VASP. The learned potential PET-MAD ranked its faces and endings, and with D3 chose the arrangement, and but for magnetic metals and some other magnets set the film's thinning and inner displacements and each slab's far face, which DFT holds as they are. r²SCAN+rVV10 in our DFT code (PAW, 480 eV, dipole correction) relaxed up to 6 Å on each side of the interface, and the same atoms of each slab alone, for up to three pairs of endings. The values are those of the pair with the highest work of separation less the cost of its two cuts, which is the potential's less what the bare slabs gain in DFT. Band edges are those of the unstrained bulk crystals in HSE06, plus any spin–orbit shift, lined up by the atoms' potentials in each slab's middle, and followed to the interface along any field there. The spin–orbit shifts of PbTe are HSE06's own, on that build. They're how far the whole zone's edges move, against the mean potential, when the coupling is turned on.", "check_against_measurements": {"summary": "The barriers were compared with published measurements on 249 pairs, whatever face was measured and with a pair's two barriers related by its measured gap, and were 0.45 eV off for electrons and 0.53 for holes (root mean square), with the largest misses on wide gaps. Their differences between two substrates under one metal beat predicting none, though for electrons only narrowly without the gaps of over 5 eV, but those between two metals on one substrate didn't: they were 0.44 eV off against 0.38, though 70% of those measured at 0.2 eV or more had the right sign. The works were compared with those of 62 pairs, mostly from liquid drops on ceramics or glass and then raised by 28% (the median by which the solid metals' calculated surface energies exceed their liquids' measured surface tensions), and were 0.76 J/m² too high on average, most of all on nitrides, SiC and diamond, and their differences were worse than predicting none (1.04 against 0.54 J/m²). The dipole is unchecked. Where two metals' barriers were calculated to differ by 0.65 eV or more, the measured difference was typically a third of that, so a ranking of metals is the calculation's, and may not hold in real contacts. The 25 electron barriers that were calculated at 0.6 eV or less, with 1.5 eV or more for holes, were 0.5 eV too low on average. About a fifth of the library was added after this comparison: most of its magnets, ordered alloys and semimetals, every crystal of over 24 atoms, and those with Pr, Nd or a noble gas. Eleven electron barriers with those metals, seven of them Cr's, were then 0.77 eV off, or 0.43 without Cr on BN, which was 2.2 eV too low. Three more were stopped unfinished.", "properties": {"electron barrier": {"bar": "missed, with an error in a change of substrate of 0.63 eV, against a bar of 0.40 and 1.31 for predicting no change", "least_change_taken_as_resolved": "0.65 eV"}, "hole barrier": {"bar": "missed, with an error in a change of substrate of 0.80 eV, against a bar of 0.40 and 1.71 for predicting no change", "least_change_taken_as_resolved": "0.8 eV"}}, "failed": {"a barrier's change between two metals on one substrate": "an error of 0.44 eV, against a bar of 0.40 and 0.38 for predicting no change", "work of separation": "an error in a change of 1.04 J/m², against a bar of 0.45 and 0.54 for predicting no change"}}, "known_limit": "Against measurements of liquid metals on crystals with a gap, this method's works of separation did worse than predicting no change. They are those of ideal, clean faces, and can be many times the measured ones, above all on diamond, SiC and nitrides. Our DFT code often warns that a k-mesh, which is shifted off Γ, lacks the crystal's symmetry. For 107 bulk crystals with that warning, the HSE06 gaps were within 0.1 eV of VASP's. Its effect on the slabs is untested.", "warnings": ["Nothing tests how far the two crystals would react in time, or whether this interface could be grown. Other faces, endings or oxygen contents can give very different values."], "caution": "Some of these results are doubtful; see the notes after them.", "substrate": {"formula": "PbTe", "space_group": "Fm-3m", "lattice_lengths_A": [6.508, 6.508, 6.508], "face": "(100)", "cells_in_the_ending": 1, "outer_planes_before_relaxing": "PbTe, PbTe at 3.3 Å", "on_the_relaxed_bare_face": "each element's outermost atom lies at a depth of 0.0 Å for Te and 0.2 Å for Pb", "hse06_gap_eV": 0.2, "r2scan_rvv10_gap_without_spin_orbit_coupling_eV": 1.03, "spin_orbit_coupling_included": true, "bare_ionisation_energy_eV": 4.7, "bare_electron_affinity_eV": 4.5}, "film": {"formula": "NiSi", "space_group": "Pnma", "lattice_lengths_A": [5.109, 3.329, 5.567], "face": "(001)", "cells_in_the_ending": 1, "outer_planes_before_relaxing": "Si, Ni at 0.6 Å, Ni at 1.3 Å, Si at 1.9 Å", "on_the_relaxed_bare_face": "each element's outermost atom lies at a depth of 0.0 Å for Si and 0.7 Å for Ni", "note": "The lattice lengths are the unstrained crystal's, and the bare levels the strained film's.", "bare_work_function_eV": 4.7}, "fit": "4 cells of NiSi(001) on 3 of PbTe(100), with [010] along [001], in 63.5 Å² and 122 atoms; the film is strained by −2.2% and −4.5% in the plane and +4.3% along its normal", "values": {"electron_barrier_eV": null, "hole_barrier_eV": null, "work_of_separation_J_per_m2": 1.09, "shortest_distance_across_A": 2.63, "interface_dipole_eV": null}, "standard_errors": {"electron_barrier_eV": null, "hole_barrier_eV": null, "interface_dipole_eV": null}, "definitions": {"electron_barrier_eV": "The substrate's conduction edge less the Fermi level.", "hole_barrier_eV": "The Fermi level less the substrate's valence edge.", "work_of_separation_J_per_m2": "The energy to part the interface into two relaxed slabs, with the film still strained.", "shortest_distance_across_A": "The shortest distance between an atom of the substrate and one of the film.", "interface_dipole_eV": "How far joining raises the film's levels against the substrate's, from where a common vacuum level puts them.", "standard_errors": "Rough allowances for tied endings, a field in a slab, charge in r²SCAN's bands or a semimetal's gap on the k-mesh. They aren't statistical, and leave out the method's own error."}, "search": ["the learned potential PET-MAD, with D3's dispersion, relaxed 32 placings, and has a work of separation of 1.20 J/m² for this one", "PbTe ends, before relaxing and in one cell of its face, in PbTe, PbTe at 3.3 Å", "NiSi ends, before relaxing and in one cell of its face, in Si, Ni at 0.6 Å, Ni at 1.3 Å, Si at 1.9 Å"], "other_endings": [], "bonding": "shortest distance across 2.63 Å (Si–Te, the film's atom first); contacts within 1.17 times their covalent radii and 0.7 Å of both atoms' shortest: Si–Te 4.7 per nm² at 2.63–2.69 Å, Ni–Pb 4.7 per nm² at 2.70–3.01 Å, Si–Pb 1.6 per nm² at 2.78 Å, Ni–Te 1.6 per nm² at 2.84 Å", "structure": {"cell_A": [[4.602, 4.602, 0.0], [-9.203, 4.602, 0.0], [0.0, 0.0, 50.4]], "symbols": "Pb Te Pb Te Pb Te Pb Te Pb Te Pb Te Pb Te Pb Te Pb Te Pb Te Pb Te Pb Te Pb Te Pb Te Pb Te Pb Te Pb Te Pb Te Pb Te Pb Te Pb Te Si Ni Ni Si Si Ni Ni Si Si Ni Ni Si Si Ni Ni Si Si Ni Ni Si Si Ni Ni Si Si Ni Ni Si Si Ni Ni Si Si Ni Ni Si Si Ni Ni Si Si Ni Ni Si Si Ni Ni Si Si Ni Ni Si Si Ni Ni Si Si Ni Ni Si Si Ni Ni Si Si Ni Ni Si Si Ni Ni Si Si Ni Ni Si Si Ni Ni Si", "substrate_atoms": 42, "positions_from_the_learned_potential_A": [[-4.61, 4.61, 7.72], [-2.31, 6.9, 7.57], [-2.3, 6.9, 10.69], [-4.6, 4.6, 10.79], [-4.6, 4.6, 14.08], [-2.3, 6.9, 14.08], [-2.3, 6.9, 17.34], [-4.6, 4.6, 17.34], [-4.6, 4.6, 20.59], [-2.3, 6.9, 20.59], [-2.31, 6.87, 23.7], [-4.61, 4.57, 23.73], [-4.95, 4.85, 26.92], [-2.72, 7.12, 26.9], [-0.01, 0.01, 7.72], [2.3, 2.3, 7.57], [-6.9, 6.9, 10.69], [-4.6, 9.2, 10.79], [0.0, 0.0, 14.08], [2.3, 2.3, 14.08], [2.3, 2.3, 17.34], [0.0, 0.0, 17.34], [0.0, 0.0, 20.59], [2.3, 2.3, 20.59], [2.27, 2.41, 23.77], [-4.59, 9.19, 23.75], [0.29, 0.6, 27.33], [2.61, 2.93, 27.34], [-0.01, 4.61, 7.72], [-2.31, 2.3, 7.57], [-2.3, 2.3, 10.69], [-0.0, 4.6, 10.79], [-0.0, 4.6, 14.08], [-2.3, 2.3, 14.08], [-2.3, 2.3, 17.34], [-0.0, 4.6, 17.34], [-0.0, 4.6, 20.59], [-2.3, 2.3, 20.59], [-2.3, 2.22, 23.89], [-0.02, 4.59, 23.81], [-0.29, 5.22, 27.91], [-2.27, 2.55, 27.21], [-3.28, 2.72, 42.83], [-1.09, 2.83, 42.24], [0.66, 1.08, 41.6], [-1.55, 0.98, 41.02], [-1.66, 3.4, 40.07], [-3.88, 3.32, 39.39], [-2.14, 1.58, 38.78], [0.07, 1.67, 38.09], [-3.28, 2.71, 37.2], [-1.06, 2.79, 36.52], [0.67, 1.07, 35.88], [-1.55, 0.98, 35.19], [-1.65, 3.38, 34.31], [-3.86, 3.32, 33.6], [-2.17, 1.6, 32.97], [0.06, 1.62, 32.31], [-3.21, 2.66, 31.17], [-0.91, 2.95, 30.79], [0.43, 0.93, 30.09], [-1.77, 1.29, 29.54], [-4.44, 8.47, 42.83], [-6.84, 3.98, 42.24], [-0.49, 6.83, 41.6], [-2.7, 6.74, 41.02], [-7.41, 4.55, 40.07], [4.17, 4.47, 39.39], [-3.29, 7.34, 38.78], [-1.08, 7.42, 38.09], [-4.43, 8.46, 37.2], [-6.81, 3.94, 36.52], [-0.48, 6.82, 35.88], [-2.7, 6.74, 35.19], [-7.42, 4.57, 34.29], [4.15, 4.43, 33.61], [-3.28, 7.33, 33.04], [-5.68, 2.84, 32.33], [-4.28, 8.3, 31.33], [-6.65, 4.1, 30.72], [-0.67, 6.67, 30.19], [-2.84, 6.92, 29.54], [-0.98, 5.02, 42.83], [1.21, 5.13, 42.24], [2.96, 3.38, 41.6], [0.75, 3.29, 41.02], [0.64, 5.7, 40.07], [-1.58, 5.62, 39.39], [0.16, 3.88, 38.78], [2.37, 3.97, 38.09], [-0.98, 5.01, 37.2], [1.25, 5.09, 36.52], [2.97, 3.37, 35.88], [0.75, 3.29, 35.19], [0.65, 5.7, 34.31], [-1.58, 5.6, 33.68], [0.18, 3.86, 33.04], [2.39, 4.01, 32.21], [-0.98, 5.03, 31.6], [1.08, 4.95, 30.63], [3.14, 3.61, 30.0], [1.04, 2.96, 29.49], [-6.74, 6.17, 42.83], [-4.54, 6.28, 42.24], [-2.79, 4.53, 41.6], [-5.0, 4.44, 41.02], [-5.11, 6.85, 40.07], [1.87, 2.17, 39.39], [-5.6, 5.04, 38.78], [-3.38, 5.12, 38.09], [-6.73, 6.16, 37.2], [-4.51, 6.24, 36.52], [-2.78, 4.52, 35.88], [-5.0, 4.44, 35.19], [-5.11, 6.83, 34.31], [1.91, 2.19, 33.55], [-5.62, 5.05, 32.98], [-3.42, 5.13, 32.31], [-6.81, 6.26, 31.23], [-4.65, 6.08, 30.68], [-2.62, 4.71, 30.17], [-4.68, 4.1, 29.55]], "relaxed_positions_A": [[-4.61, 4.61, 7.72], [-2.31, 6.9, 7.57], [-2.3, 6.9, 10.69], [-4.6, 4.6, 10.79], [-4.6, 4.6, 14.08], [-2.3, 6.9, 14.08], [-2.3, 6.9, 17.34], [-4.6, 4.6, 17.34], [-4.6, 4.6, 20.59], [-2.3, 6.9, 20.59], [-2.3, 6.86, 23.67], [-4.6, 4.56, 23.73], [-5.0, 4.91, 26.88], [-2.76, 7.05, 26.92], [-0.01, 0.01, 7.72], [2.3, 2.3, 7.57], [-6.9, 6.9, 10.69], [-4.6, 9.2, 10.79], [0.0, 0.0, 14.08], [2.3, 2.3, 14.08], [2.3, 2.3, 17.34], [0.0, 0.0, 17.34], [0.0, 0.0, 20.59], [2.3, 2.3, 20.59], [2.28, 2.4, 23.73], [-4.58, 9.2, 23.77], [0.36, 0.65, 27.36], [2.58, 2.95, 27.34], [-0.01, 4.61, 7.72], [-2.31, 2.3, 7.57], [-2.3, 2.3, 10.69], [-0.0, 4.6, 10.79], [0.0, 4.6, 14.08], [-2.3, 2.3, 14.08], [-2.3, 2.3, 17.34], [0.0, 4.6, 17.34], [0.0, 4.6, 20.59], [-2.3, 2.3, 20.59], [-2.28, 2.22, 23.85], [-0.01, 4.6, 23.85], [-0.22, 5.36, 27.88], [-2.16, 2.55, 27.25], [-3.28, 2.74, 42.88], [-1.08, 2.84, 42.3], [0.67, 1.1, 41.65], [-1.54, 1.0, 41.07], [-1.65, 3.41, 40.12], [-3.87, 3.33, 39.44], [-2.14, 1.6, 38.83], [0.08, 1.68, 38.14], [-3.27, 2.73, 37.25], [-1.05, 2.81, 36.57], [0.68, 1.08, 35.93], [-1.54, 1.0, 35.25], [-1.66, 3.39, 34.37], [-3.86, 3.35, 33.64], [-2.14, 1.63, 33.04], [0.06, 1.6, 32.35], [-3.2, 2.62, 31.21], [-0.89, 2.94, 30.84], [0.42, 0.9, 30.15], [-1.77, 1.29, 29.59], [-4.43, 8.49, 42.88], [-6.83, 3.99, 42.3], [-0.48, 6.85, 41.65], [-2.69, 6.75, 41.07], [-7.4, 4.56, 40.12], [4.18, 4.48, 39.44], [-3.29, 7.35, 38.83], [-1.07, 7.43, 38.14], [-4.42, 8.48, 37.25], [-6.8, 3.96, 36.57], [-0.47, 6.83, 35.93], [-2.69, 6.75, 35.25], [-7.43, 4.6, 34.33], [4.12, 4.42, 33.65], [-3.26, 7.38, 33.1], [-5.67, 2.83, 32.35], [-4.25, 8.23, 31.32], [-6.63, 4.08, 30.72], [-0.68, 6.64, 30.21], [-2.83, 6.91, 29.54], [-0.98, 5.04, 42.88], [1.22, 5.14, 42.3], [2.97, 3.4, 41.65], [0.76, 3.3, 41.07], [0.65, 5.71, 40.12], [-1.57, 5.63, 39.44], [0.16, 3.9, 38.83], [2.38, 3.98, 38.14], [-0.97, 5.03, 37.25], [1.25, 5.11, 36.57], [2.98, 3.38, 35.93], [0.76, 3.3, 35.25], [0.66, 5.72, 34.33], [-1.59, 5.6, 33.74], [0.17, 3.85, 33.07], [2.35, 4.05, 32.24], [-1.01, 5.03, 31.64], [1.02, 4.89, 30.58], [3.1, 3.6, 30.06], [1.01, 2.9, 29.47], [-6.73, 6.19, 42.88], [-4.53, 6.29, 42.3], [-2.78, 4.55, 41.65], [-4.99, 4.45, 41.07], [-5.1, 6.86, 40.12], [1.88, 2.18, 39.44], [-5.59, 5.05, 38.83], [-3.37, 5.13, 38.14], [-6.72, 6.18, 37.25], [-4.5, 6.26, 36.57], [-2.78, 4.53, 35.93], [-4.99, 4.45, 35.25], [-5.09, 6.83, 34.34], [1.92, 2.22, 33.59], [-5.63, 5.04, 33.01], [-3.44, 5.18, 32.31], [-6.81, 6.24, 31.28], [-4.69, 6.04, 30.61], [-2.64, 4.7, 30.19], [-4.68, 4.03, 29.5]], "largest_force_eV_per_A": 0.05}, "notes_on_the_results": {"warnings": ["Spin–orbit coupling may close or invert PbTe's gap, so its edges may be out by a few tenths of an eV.", "The comparison with measurements had no search of the whole zone, and took every spin–orbit shift from r²SCAN, so it doesn't test how the edges of PbTe are found here."], "why_null": "Values of electron_barrier_eV, hole_barrier_eV and interface_dipole_eV that aren't known to be sound are left out."}, "run_times": ["structure search with the learned potential PET-MAD and D3 (122 atoms): 141 s on 16 vCPUs (AMD EPYC).", "r²SCAN+rVV10 potentials and edges of a bulk crystal in our DFT code (2 atoms): 8 s on 16 vCPUs (Intel Xeon).", "HSE06 band edges of a bulk crystal in our DFT code (2 atoms): 7 s on 16 vCPUs (AMD EPYC).", "r²SCAN+rVV10 relaxation of a slab in our DFT code, 3 runs (42 to 122 atoms): 25 to 476 s each on 16 vCPUs (AMD EPYC, Intel Xeon).", "r²SCAN+rVV10 single point of a slab in our DFT code, 3 runs (42 to 122 atoms): 44 to 628 s each on 16 vCPUs (Intel Xeon).", "HSE06 band edges of PbTe, at listed points and over the zone, in our DFT code (2 atoms): 8 s on 16 vCPUs (AMD EPYC).", "HSE06 band edges of PbTe over the zone, without and with spin–orbit coupling, each started from r²SCAN, in our DFT code (2 atoms): 23 s on 16 vCPUs (Intel Xeon)."]}